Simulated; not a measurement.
{"series": "Selective deposition: each precursor on a layer of Hacac [acetylacetone (enol)] on hydroxylated monoclinic ZrO₂(-111), with 4.5 bridging OH per nm²", "what_changes": "the precursor", "about": "These values are gathered from the members' own records, and the series may have further members that aren't given here. A pair of members is compared in the methods that have both. The methods disagree on it if two put it in opposite orders, each by more than any stated margin, and it's otherwise too close to tell if one is within that margin. Signs are counted likewise. A percentage is null where the mean size is within the margin. Agreement between methods doesn't show that they're right.", "quantities": [{"quantity": "the whole precursor's adsorption energy on the full layer, in eV", "methods_and_checks": ["Plane-wave PAW DFT on slabs in the DFT code. Learned potentials proposed the structures, r²SCAN+rVV10 converged them, and any other method is a single point on those. Energies have no zero-point terms. Each member has the fastest of its searched reactions, by transition-state theory at 250 °C and 10 Pa, so the sort can change along the series. A product can fall back until its by-product leaves, or until a further step uses it up, which is assumed to take a second. An H atom that splits off an arriving molecule on a metal is assumed not to return. The layer is one packing in a small periodic cell, on an ideal slab, and a missing molecule repeats in every cell. A real layer has a range of gaps, and boundaries and dirt, and can spread aside to make room. A co-reactant can also change it, as by hydrolysing a silane's remaining ligands. So these numbers don't say whether a real film grows. No barrier in a layer has been checked against a measurement. Forty cases on layers were searched again, from another seed and with twice the effort. In r²SCAN+rVV10, 76 bound states moved by 0.06 eV on average (5% of the binding), and three were lower by 0.2 to 0.9 eV. 126 reactions' tops moved by 0.15 eV (13% of their mean distance from the gas's level): 12 were lower by 0.2 to 1.3 eV, and 14 higher by 0.2 to 1.0. So the fastest rate at 250 °C moved over a hundredfold on 17 of 75 faces. Both searches share their potentials and their rules for sites, and can miss the same path. These are calculated steps on ideal slabs, and no forecast of whether or where a film grows, even where the methods agree. A rule that we built on such steps called 22 of 50 published cases of selective deposition rightly (44%), where always saying “no selectivity” gets 25."], "members": [{"member": "MoCl₅ [molybdenum pentachloride]", "note": "It's held by a transfer of charge, with no bond, and so this depends on its coverage.", "r²SCAN+rVV10": -0.71, "rev-vdW-DF2": -0.51, "optB88-vdW": -0.79, "HSE06-D3(BJ)": -0.69}, {"member": "Ru(tmm)(CO)₃ [tricarbonyl(trimethylenemethane)ruthenium]", "r²SCAN+rVV10": -0.47, "rev-vdW-DF2": -0.42, "optB88-vdW": -0.62, "HSE06-D3(BJ)": -0.5, "ωB97M-V": -0.52}, {"member": "Zr(NMe₂)₄ [tetrakis(dimethylamido)zirconium]", "r²SCAN+rVV10": -0.67, "rev-vdW-DF2": -0.55, "optB88-vdW": -0.85, "HSE06-D3(BJ)": -0.7, "ωB97M-V": -0.76}]}, {"quantity": "the energy of the fastest reaction's top on the full layer, from the reactants, in eV", "methods_and_checks": ["Plane-wave PAW DFT on slabs in the DFT code. Learned potentials proposed the structures, r²SCAN+rVV10 converged them, and any other method is a single point on those. Energies have no zero-point terms. Each member has the fastest of its searched reactions, by transition-state theory at 250 °C and 10 Pa, so the sort can change along the series. A product can fall back until its by-product leaves, or until a further step uses it up, which is assumed to take a second. An H atom that splits off an arriving molecule on a metal is assumed not to return. The layer is one packing in a small periodic cell, on an ideal slab, and a missing molecule repeats in every cell. A real layer has a range of gaps, and boundaries and dirt, and can spread aside to make room. A co-reactant can also change it, as by hydrolysing a silane's remaining ligands. So these numbers don't say whether a real film grows. No barrier in a layer has been checked against a measurement. Forty cases on layers were searched again, from another seed and with twice the effort. In r²SCAN+rVV10, 76 bound states moved by 0.06 eV on average (5% of the binding), and three were lower by 0.2 to 0.9 eV. 126 reactions' tops moved by 0.15 eV (13% of their mean distance from the gas's level): 12 were lower by 0.2 to 1.3 eV, and 14 higher by 0.2 to 1.0. So the fastest rate at 250 °C moved over a hundredfold on 17 of 75 faces. Both searches share their potentials and their rules for sites, and can miss the same path. These are calculated steps on ideal slabs, and no forecast of whether or where a film grows, even where the methods agree. A rule that we built on such steps called 22 of 50 published cases of selective deposition rightly (44%), where always saying “no selectivity” gets 25."], "members": [{"member": "MoCl₅ [molybdenum pentachloride]", "note": "O–H* + MoCl₅ → O–MoCl₄* + HCl. Somewhere on its path inhibitors have moved across the face, with no barrier calculated for that. Somewhere on its path other bonds changed too, or an inhibitor was pushed up.", "rev-vdW-DF2": 1.49, "optB88-vdW": 1.27, "HSE06-D3(BJ)": 1.02}, {"member": "Ru(tmm)(CO)₃ [tricarbonyl(trimethylenemethane)ruthenium]", "note": "O–H* + Ru(tmm)(CO)₃ → O–Ru(CO)₃(tmm·H)*. Its top is a constrained structure, and no saddle. Somewhere on its path inhibitors have moved across the face, with no barrier calculated for that. Somewhere on its path other bonds changed too, or an inhibitor was pushed up.", "r²SCAN+rVV10": 2.95, "rev-vdW-DF2": 3.17, "optB88-vdW": 2.84, "HSE06-D3(BJ)": 3.16, "ωB97M-V": 3.13}, {"member": "Zr(NMe₂)₄ [tetrakis(dimethylamido)zirconium]", "note": "O–H* + Zr(NMe₂)₄ → O–Zr(NMe₂)₃* + HNMe₂. Somewhere on its path inhibitors have moved across the face, with no barrier calculated for that. Somewhere on its path other bonds changed too, or an inhibitor was pushed up.", "rev-vdW-DF2": 2.25, "optB88-vdW": 1.83, "HSE06-D3(BJ)": 2.13, "ωB97M-V": 1.89}]}, {"quantity": "the whole precursor's adsorption energy on the layer with one molecule missing, in eV", "methods_and_checks": ["Plane-wave PAW DFT on slabs in the DFT code. Learned potentials proposed the structures, r²SCAN+rVV10 converged them, and any other method is a single point on those. Energies have no zero-point terms. Each member has the fastest of its searched reactions, by transition-state theory at 250 °C and 10 Pa, so the sort can change along the series. A product can fall back until its by-product leaves, or until a further step uses it up, which is assumed to take a second. An H atom that splits off an arriving molecule on a metal is assumed not to return. The layer is one packing in a small periodic cell, on an ideal slab, and a missing molecule repeats in every cell. A real layer has a range of gaps, and boundaries and dirt, and can spread aside to make room. A co-reactant can also change it, as by hydrolysing a silane's remaining ligands. So these numbers don't say whether a real film grows. No barrier in a layer has been checked against a measurement. Forty cases on layers were searched again, from another seed and with twice the effort. In r²SCAN+rVV10, 76 bound states moved by 0.06 eV on average (5% of the binding), and three were lower by 0.2 to 0.9 eV. 126 reactions' tops moved by 0.15 eV (13% of their mean distance from the gas's level): 12 were lower by 0.2 to 1.3 eV, and 14 higher by 0.2 to 1.0. So the fastest rate at 250 °C moved over a hundredfold on 17 of 75 faces. Both searches share their potentials and their rules for sites, and can miss the same path. These are calculated steps on ideal slabs, and no forecast of whether or where a film grows, even where the methods agree. A rule that we built on such steps called 22 of 50 published cases of selective deposition rightly (44%), where always saying “no selectivity” gets 25."], "members": [{"member": "MoCl₅ [molybdenum pentachloride]", "r²SCAN+rVV10": -0.78, "rev-vdW-DF2": -0.66, "optB88-vdW": -0.92, "HSE06-D3(BJ)": -0.85}, {"member": "Ru(tmm)(CO)₃ [tricarbonyl(trimethylenemethane)ruthenium]", "r²SCAN+rVV10": -0.6, "rev-vdW-DF2": -0.49, "optB88-vdW": -0.76, "HSE06-D3(BJ)": -0.67, "ωB97M-V": -0.68}, {"member": "Zr(NMe₂)₄ [tetrakis(dimethylamido)zirconium]", "r²SCAN+rVV10": -1.09, "rev-vdW-DF2": -0.78, "optB88-vdW": -1.32, "HSE06-D3(BJ)": -1.19, "ωB97M-V": -1.2}]}, {"quantity": "the energy of the fastest reaction's top on the layer with one molecule missing, from the reactants, in eV", "methods_and_checks": ["Plane-wave PAW DFT on slabs in the DFT code. Learned potentials proposed the structures, r²SCAN+rVV10 converged them, and any other method is a single point on those. Energies have no zero-point terms. Each member has the fastest of its searched reactions, by transition-state theory at 250 °C and 10 Pa, so the sort can change along the series. A product can fall back until its by-product leaves, or until a further step uses it up, which is assumed to take a second. An H atom that splits off an arriving molecule on a metal is assumed not to return. The layer is one packing in a small periodic cell, on an ideal slab, and a missing molecule repeats in every cell. A real layer has a range of gaps, and boundaries and dirt, and can spread aside to make room. A co-reactant can also change it, as by hydrolysing a silane's remaining ligands. So these numbers don't say whether a real film grows. No barrier in a layer has been checked against a measurement. Forty cases on layers were searched again, from another seed and with twice the effort. In r²SCAN+rVV10, 76 bound states moved by 0.06 eV on average (5% of the binding), and three were lower by 0.2 to 0.9 eV. 126 reactions' tops moved by 0.15 eV (13% of their mean distance from the gas's level): 12 were lower by 0.2 to 1.3 eV, and 14 higher by 0.2 to 1.0. So the fastest rate at 250 °C moved over a hundredfold on 17 of 75 faces. Both searches share their potentials and their rules for sites, and can miss the same path. These are calculated steps on ideal slabs, and no forecast of whether or where a film grows, even where the methods agree. A rule that we built on such steps called 22 of 50 published cases of selective deposition rightly (44%), where always saying “no selectivity” gets 25."], "members": [{"member": "MoCl₅ [molybdenum pentachloride]", "note": "MoCl₅ → MoCl₄* + Cl*. Somewhere on its path inhibitors have moved across the face, with no barrier calculated for that. Somewhere on its path other bonds changed too, or an inhibitor was pushed up.", "r²SCAN+rVV10": -1.65, "rev-vdW-DF2": -1.24, "optB88-vdW": -1.57, "HSE06-D3(BJ)": -2.2}, {"member": "Ru(tmm)(CO)₃ [tricarbonyl(trimethylenemethane)ruthenium]", "note": "Ru(tmm)(CO)₃ → Ru(tmm)(CO)₂* + CO.", "r²SCAN+rVV10": 1.33, "rev-vdW-DF2": 1.61, "optB88-vdW": 1.11, "HSE06-D3(BJ)": 1.37, "ωB97M-V": 1.28}, {"member": "Zr(NMe₂)₄ [tetrakis(dimethylamido)zirconium]", "note": "O–H* + Zr(NMe₂)₄ → O–Zr(NMe₂)₃* + HNMe₂.", "r²SCAN+rVV10": -0.93, "rev-vdW-DF2": -0.5, "optB88-vdW": -1.08, "HSE06-D3(BJ)": -0.87, "ωB97M-V": -1.2}]}]}